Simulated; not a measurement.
{"formula": "SrCaZnAs2", "space_group": "Cmc2_1", "property": "relaxed structure and formation energy", "method": {"name": "r²SCAN+rVV10", "program": "dft", "known_error": "On compounds with a large volume per atom in our tests, it missed measured formation enthalpies by 0.06 eV per atom and volumes by 1.7% on average. Its competing phases and elements may have used any of our builds. Put on one zero, their energies agreed within 0.13 meV per atom in nine of ten, but about one magnetic run in fifty ended in another state."}, "notes": ["A learned potential took the relaxation's first steps, and DFT finished it. No distortion of lower symmetry was looked for, except any that an order of spins or orbitals brings, so the crystal may be unstable against one.", "The hull is built from a list of measured and predicted phases of these elements, in the same method. Most of those were relaxed by a learned potential and then loosely by DFT, which in a few left the potential's cell as it was.", "A label such as As1 counts that element's sites, in the structure's order.", "Our list of phases has no other structure of this formula, so none was compared."], "caution": "Some of these results are doubtful; see the notes after them.", "values": {"formation_energy_eV_per_atom": -1.191, "energy_above_hull_meV_per_atom": 0, "cohesive_energy_eV_per_atom": 3.58, "band_gap_eV": 1.04, "gap_is_direct": false, "least_direct_gap_eV": 1.16, "density_g_per_cm3": 4.61, "volume_Å3_per_atom": 24.69, "magnetic_order": "none", "dimensions_of_bonding": 3, "is_polar": true, "nearest_neighbours_Å": {"Zn–As": 2.53, "Ca–As": 2.89, "Sr–As": 3.1}, "neighbours": {"Sr": "6 As (5 at 3.10 to 3.18 and 1 at 3.95 Å), 3 Zn (1 at 3.57 and 2 at 3.72 Å) and 1 Ca at 3.65 Å [SrAs₆ octahedron, uneven bonds, angles 81 to 106°]", "Ca": "5 As (1 at 2.89, 2 at 2.95 and 2 at 2.99 Å) and 2 Zn at 3.08 Å [1 more As at 3.59 Å]", "Zn": "4 As (2 at 2.53, 1 at 2.63 and 1 at 2.68 Å) and 2 Ca at 3.08 Å [ZnAs₄ tetrahedron, angles 98 to 115°]", "As1": "2 Zn at 2.53 Å (115° apart), 1 Ca at 2.89 Å and 4 Sr (2 at 3.10, 1 at 3.16 and 1 at 3.95 Å)", "As2": "2 Zn at 2.63 and 2.68 Å (122° apart), 4 Ca (2 at 2.95 and 2 at 2.99 Å) and 2 Sr at 3.18 Å"}, "shortest_distances_of_other_pairs_Å": {"Ca–Ca": 3.59}, "lowest_mixture_of_other_formulas": [{"formula": "Ca2ZnAs2", "space_group": "Cmc2_1", "share_of_atoms": 0.5, "formation_energy_eV_per_atom": -1.164, "structure_is_by_analogy": true}, {"formula": "Sr2ZnAs2", "space_group": "Ibam", "share_of_atoms": 0.5, "formation_energy_eV_per_atom": -1.158, "structure_is_by_analogy": true}], "energy_above_that_mixture_meV_per_atom": -30}, "structure": {"cell": {"a": 4.261, "b": 16.57, "c": 6.993}, "sites": [["Sr", "4a", 0, 0.2024, 0], ["Ca", "4a", 0, 0.025, 0.3083], ["Zn", "4a", 0, 0.408, 0.1511], ["As", "4a", 0, 0.1641, 0.5573], ["As", "4a", 0, 0.44, 0.5195]], "relaxed_in": "r²SCAN+rVV10", "before_relaxation": {"source": "a guess, made by putting other elements into another crystal's structure, and relaxing or resizing it with learned potentials", "space_group": "Cmc2_1", "cell": {"a": 4.271, "b": 16.549, "c": 7.083}, "sites": [["Sr", "4a", 0, 0.2025, 0], ["Ca", "4a", 0, 0.0254, 0.3122], ["Zn", "4a", 0, 0.4084, 0.1543], ["As", "4a", 0, 0.1643, 0.5634], ["As", "4a", 0, 0.4399, 0.5217]]}}, "notes_on_the_results": {"notes": ["Through its 6 As, Sr shares a face with 1 Ca, edges with 6 Sr, 1 Ca and 3 Zn, and corners with 2 Sr (Sr–As–Sr 159°), 7 Ca and 6 Zn. Through its 5 As, Ca shares a face with 1 Sr, edges with 1 Sr, 4 Ca and 4 Zn, and corners with 7 Sr, 4 Ca (Ca–As–Ca 139°) and 2 Zn. Through its 4 As, Zn shares edges with 3 Sr and 4 Ca, and corners with 6 Sr, 2 Ca and 4 Zn (Zn–As–Zn 115 to 122°).", "The formation energy is relative to fcc Sr (ferromagnetic in r²SCAN+rVV10, unlike the real metal; the moments lower that metal by about 8 meV per Sr atom), fcc Ca, hcp Zn and grey As.", "The relaxed crystal is itself among the listed phases, one built by analogy with a form of SrCaZnP₂.", "No moments survive from a start with parallel spins.", "The band gap is indirect, from Γ to the zone-boundary point k = (0, 1, 0). The least direct gap lies at Γ. Here k is in the reciprocal axes of the conventional cell.", "At its size, the gap in r²SCAN+rVV10 is typically 20 to 40% too narrow, by our tests, and can be under half the real one."]}, "run_times": {"relaxation_and_ground_state": ["The learned potential PET-MAD, first guess at the structure, which DFT may not use (10 atoms): 13 s on 4 vCPUs (Intel Xeon).", "r²SCAN+rVV10 single point, 2 runs (10 atoms): 16 s (48 k-points, spin-polarised) and 23 s (162 k-points) on 4 vCPUs (AMD EPYC).", "r²SCAN+rVV10 relaxation (10 atoms, 48 k-points, 5 steps): 17 s on 4 vCPUs (AMD EPYC).", "r²SCAN+rVV10 single point with band energies (10 atoms, 48 k-points, bands at 67 k-points): 11 s on 16 vCPUs (AMD EPYC).", "r²SCAN+rVV10 single point with band energies (10 atoms, 48 k-points, bands at 8 k-points): 14 s on 4 vCPUs (AMD EPYC).", "Together these used 8.5 vCPU-minutes."]}}